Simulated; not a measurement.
{"formula": "Ba3SiO", "space_group": "Imma", "property": "a calculation that gave no result", "of": {"calculation": "the electrons' response", "settings": {"functional": "hse06"}}, "method": {"name": "the electrons' response in HSE06, for the crystal as relaxed in r²SCAN+rVV10", "program": "dft"}, "caution": "The crystal's structure or ground state is in some doubt; see the notes after the results.", "structure": {"cell": {"a": 7.521, "b": 10.699, "c": 7.541}, "sites": [["Ba", "4e", 0, 0.25, 0.0781], ["Ba", "8g", 0.25, 0.5404, 0.25], ["Si", "4e", 0, 0.25, 0.5104], ["O", "4a", 0, 0, 0]], "relaxed_in": "r²SCAN+rVV10", "starting_structure": "a guess, made by putting other elements into another crystal's structure, and relaxing or resizing it with learned potentials"}, "ground_state": {"method": "r²SCAN+rVV10", "program": "dft", "energy_above_hull_meV_per_atom": 0, "magnetic_order": "none"}, "notes_on_the_results": {"notes": ["The hybrid's run starts from a semilocal one with whole bands filled, and that did not reach self-consistency, as can happen where it has no gap.", "The remaining notes are on the crystal's structure and ground state.", "In r²SCAN+rVV10, a gap as narrow as this crystal's is often half the real one, or less."]}, "run_times": {"this_calculation": ["HSE06 single point (10 atoms, 3×3×3 k-mesh): 14 s on 16 vCPUs (AMD EPYC).", "HSE06 DFPT permittivity and Born charges with their ground state, with its SCF unconverged, 2 runs (10 atoms, 3×3×3 k-mesh): 15 to 20 s each on 32 vCPUs (AMD EPYC).", "Together these used 22 vCPU-minutes."]}}